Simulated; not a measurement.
{"material": "Fm-3m CsH(100) on Cm B₄C(010)", "family": "junctions of semiconductors and insulators", "design": {"substrate": "B4C", "film": "CsH", "fit": 1}, "method": "One abrupt interface between two stoichiometric slabs in vacuum, at 0 K, with the film strained to the substrate. Indices are on the axes of each space group's standard setting. Each crystal was relaxed beforehand in r²SCAN+rVV10 in VASP. The learned potential PET-MAD ranked its faces and endings, and with D3 chose the arrangement, and but for magnetic metals and some other magnets set the film's thinning and inner displacements and each slab's far face, which DFT holds as they are. r²SCAN+rVV10 in our DFT code (PAW, 480 eV, dipole correction) relaxed up to 6 Å on each side of the interface, and the same atoms of each slab alone, for up to three pairs of endings. The values are those of the pair whose joined cell has the lowest energy in that DFT, once their unlike far faces are allowed for. The joined cells have the same atoms, and what one far face costs more than another is taken from single points of the same method, on slabs as wide as one repeat of the ending, which have those far faces, as the potential relaxed them, under the same top. Band edges are those of the unstrained bulk crystals in HSE06, plus any spin–orbit shift, lined up by the atoms' potentials in each slab's middle, and followed to the interface along any field there. The spin–orbit shifts of CsH are from r²SCAN in VASP.", "check_against_measurements": {"summary": "The valence offsets were compared with published measurements on 103 pairs, whatever face was measured, and the conduction offsets on 40, many of them derived from measured gaps. They were 0.91 and 0.93 eV off (root mean square). Half of the valence offsets were within 0.38 eV, but 19 missed by over 1 eV, and the worst by 3.9 eV. Sorted afterwards, those with a face that is said to be made neutral by a partly filled plane, or with a warning of a field, did no better than predicting no change, and those with a gap of over 6 eV were about 1.2 eV off. The work and the dipole are unchecked. About a fifth of the library was added after this comparison: most of its magnets, ordered alloys and semimetals, every crystal of over 24 atoms, and those with Pr, Nd or a noble gas.", "properties": {"valence offset": {"bar": "missed, with a mean error in a change of 0.92 eV, against a bar of 0.35 and 1.76 for predicting no change", "least_change_taken_as_resolved": "0.95 eV"}, "conduction offset": {"bar": "missed, with a mean error in a change of 0.70 eV, against a bar of 0.35 and 1.42 for predicting no change", "least_change_taken_as_resolved": "0.95 eV"}}}, "known_limit": "Our DFT code often warns that a k-mesh, which is shifted off Γ, lacks the crystal's symmetry. For 107 bulk crystals with that warning, the HSE06 gaps were within 0.1 eV of VASP's. Its effect on the slabs is untested.", "warnings": ["B₄C is a small ordered cell, which stands for a crystal whose mixed atoms are usually disordered. Its gap and band edges may differ from a random one's by a few tenths of an eV.", "Real boron carbide's gap is much narrower than any ordered cell's.", "Nothing tests how far the two crystals would react in time, or whether this interface could be grown. Other faces, endings or oxygen contents can give very different values."], "caution": "Some of these results are doubtful; see the notes after them.", "substrate": {"formula": "B4C", "space_group": "Cm", "lattice_lengths_A": [8.747, 5.592, 5.041], "face": "(010)", "cells_in_the_ending": 1, "outer_planes_before_relaxing": "B, B₂ at 0.5 Å, B at 1.0 Å, B₄C₃ at 1.9 Å (the cut goes through a plane of B₂, and leaves it partly filled, with B)", "on_the_relaxed_bare_face": "each element's outermost atom lies at a depth of 0.0 Å for B and 1.5 Å for C", "hse06_gap_eV": 3.78, "r2scan_rvv10_gap_without_spin_orbit_coupling_eV": 3.19, "spin_orbit_coupling_included": false, "bare_ionisation_energy_eV": 6.12, "bare_electron_affinity_eV": 2.33}, "film": {"formula": "CsH", "space_group": "Fm-3m", "lattice_lengths_A": [6.315, 6.315, 6.315], "face": "(100)", "cells_in_the_ending": 1, "outer_planes_before_relaxing": "CsH, CsH at 3.2 Å", "on_the_relaxed_bare_face": "each element's outermost atom lies at a depth of 0.0 Å for Cs and 0.1 Å for H", "note": "The lattice lengths are the unstrained crystal's, and the bare levels the strained film's.", "hse06_gap_eV": 3.22, "r2scan_rvv10_gap_without_spin_orbit_coupling_eV": 2.56, "spin_orbit_coupling_included": true, "bare_ionisation_energy_eV": 3.54, "bare_electron_affinity_eV": 0.32}, "fit": "4 cells of CsH(100) on 2 of B₄C(010), with [01-1] along [100], in 77.3 Å² and 228 atoms; the film is strained by +1.2% and −4.2% in the plane and +0.2% along its normal", "values": {"valence_offset_eV": 0.54, "conduction_offset_eV": -0.02, "work_of_separation_J_per_m2": 0.58, "shortest_distance_across_A": 1.21, "interface_dipole_eV": -2.04, "alignment": "between types I and II, as the two conduction edges are nearly level"}, "standard_errors": {}, "definitions": {"valence_offset_eV": "The film's valence edge less the substrate's.", "conduction_offset_eV": "The film's conduction edge less the substrate's.", "work_of_separation_J_per_m2": "The energy to part the interface into two relaxed slabs, with the film still strained.", "shortest_distance_across_A": "The shortest distance between an atom of the substrate and one of the film.", "interface_dipole_eV": "How far joining raises the film's levels against the substrate's, from where a common vacuum level puts them."}, "search": ["the learned potential PET-MAD, with D3's dispersion, relaxed 32 placings of 2 pairs of endings, and has a work of separation of 0.86 J/m² for this one", "B₄C ends, before relaxing and in one cell of its face, in B, B₂ at 0.5 Å, B at 1.0 Å, B₄C₃ at 1.9 Å (the cut goes through a plane of B₂, and leaves it partly filled, with B)", "CsH ends, before relaxing and in one cell of its face, in CsH, CsH at 3.2 Å"], "other_endings": null, "bonding": "shortest distance across 1.21 Å (H–B, the film's atom first); contacts within 1.17 times their covalent radii and 0.7 Å of both atoms' shortest: H–B 1.3 per nm² at 1.21 Å, Cs–B 11.6 per nm² at 3.30–3.83 Å, Cs–C 1.3 per nm² at 3.62 Å", "structure": {"cell_A": [[-4.211, 7.666, 0.0], [-5.872, -7.666, 0.0], [0.0, 0.0, 50.4]], "symbols": "B B B B B B B B C C C B B B B B B B B B B B B C C C B B B B B B B B B B B B C C C B B B B B B B B B B B B C C C B B B B B B B B B B B B C C C B B B B B B B B B B B B C C C B B B B B B B B B B B B C C C B B B B B B B B B B B B C C C B B B B B B B B B B B B C C C B B B B B B B B B B B B C C C B B B B B B B B B B B B C C C B B B B B B B B B B B B C C C B B B B Cs H Cs H Cs H Cs H Cs H Cs H Cs H Cs H Cs H Cs H Cs H Cs H Cs H Cs H Cs H Cs H Cs H Cs H Cs H Cs H Cs H Cs H Cs H Cs H", "substrate_atoms": 180, "positions_from_the_learned_potential_A": [[-3.11, 0.16, 7.46], [-3.4, 1.67, 7.71], [-9.61, 0.52, 8.09], [-7.97, -1.32, 8.2], [-8.01, -3.77, 9.01], [-5.48, -2.45, 9.12], [-6.44, -1.01, 9.0], [-2.0, 1.21, 8.55], [-2.99, 5.29, 9.0], [-0.73, 0.47, 8.94], [-2.81, 2.49, 8.85], [-7.95, -1.13, 9.95], [-6.48, -3.64, 9.88], [-5.86, -6.65, 10.3], [-3.48, 1.95, 10.29], [-6.48, -1.93, 10.47], [-7.95, -2.82, 10.46], [-3.51, 0.2, 10.84], [-5.86, -4.94, 10.82], [-5.05, 0.01, 11.75], [-2.5, 1.42, 11.73], [-3.47, 2.93, 11.74], [-3.88, 5.31, 11.79], [-0.86, 1.49, 11.73], [-2.81, 4.37, 11.79], [-5.76, -1.38, 11.78], [-5.84, -4.93, 12.65], [-3.51, 0.19, 12.66], [-7.94, -2.82, 13.11], [-6.44, -1.91, 13.12], [-3.51, 1.92, 13.17], [-5.83, -6.65, 13.18], [-6.45, -3.64, 13.63], [-7.95, -1.1, 13.64], [-2.11, 3.83, 14.54], [-5.44, -2.41, 14.54], [-6.41, -0.89, 14.54], [-1.78, 1.49, 14.54], [-2.96, 5.34, 14.54], [-0.69, 0.56, 14.54], [-2.85, 2.44, 14.54], [-7.95, -1.1, 15.44], [-6.45, -3.64, 15.45], [-5.83, -6.65, 15.9], [-3.51, 1.92, 15.92], [-6.44, -1.91, 15.97], [-7.94, -2.82, 15.98], [-3.51, 0.19, 16.43], [-5.84, -4.93, 16.44], [-5.04, -0.0, 17.34], [-2.51, 1.42, 17.34], [-3.47, 2.94, 17.34], [-3.89, 5.32, 17.34], [-0.86, 1.51, 17.34], [-2.8, 4.39, 17.34], [-5.78, -1.4, 17.34], [-5.84, -4.93, 18.24], [-3.51, 0.19, 18.25], [-7.94, -2.82, 18.7], [-6.44, -1.91, 18.71], [-3.51, 1.92, 18.76], [-5.83, -6.65, 18.77], [-6.45, -3.64, 19.23], [-7.95, -1.1, 19.23], [-2.11, 3.85, 20.14], [-5.43, -2.42, 20.15], [-6.4, -0.91, 20.14], [-1.8, 1.47, 20.1], [-2.96, 5.32, 20.15], [-0.71, 0.54, 20.09], [-2.84, 2.45, 20.12], [-7.95, -1.12, 21.06], [-6.45, -3.64, 21.04], [-5.85, -6.67, 21.42], [-3.56, 1.94, 21.44], [-6.39, -1.9, 21.58], [-7.96, -2.83, 21.59], [-3.54, 0.22, 22.0], [-5.84, -4.98, 21.93], [-5.05, 0.04, 22.84], [-2.54, 1.39, 22.77], [-3.54, 2.83, 22.96], [-4.02, 4.99, 23.53], [-0.89, 1.41, 22.88], [-2.78, 4.29, 22.98], [-5.64, -1.4, 23.01], [-5.84, -5.22, 23.68], [-7.37, -3.38, 23.74], [-6.22, -2.24, 24.16], [-5.94, -3.76, 24.43], [-8.15, 0.16, 7.46], [-8.44, 1.67, 7.71], [-4.57, 0.52, 8.09], [-2.93, -1.32, 8.2], [-2.97, -3.77, 9.01], [-4.65, 5.21, 9.12], [-1.4, -1.01, 9.0], [-7.04, 1.21, 8.55], [-3.82, -2.38, 9.0], [-5.77, 0.47, 8.94], [-7.85, 2.49, 8.85], [-2.91, -1.13, 9.95], [-5.65, 4.03, 9.88], [-5.03, 1.01, 10.3], [-8.52, 1.95, 10.29], [-5.65, 5.74, 10.47], [-2.91, -2.82, 10.46], [-8.55, 0.2, 10.84], [-5.03, 2.73, 10.82], [-5.88, -7.65, 11.75], [-7.54, 1.42, 11.73], [-4.3, -4.74, 11.74], [-4.71, -2.36, 11.79], [-5.9, 1.49, 11.73], [-3.64, -3.3, 11.79], [-4.93, 6.28, 11.78], [-5.01, 2.73, 12.65], [-8.55, 0.19, 12.66], [-2.9, -2.82, 13.11], [-5.61, 5.76, 13.12], [-8.55, 1.92, 13.17], [-5.0, 1.02, 13.18], [-5.62, 4.02, 13.63], [-2.91, -1.1, 13.64], [-7.15, 3.83, 14.54], [-4.61, 5.25, 14.54], [-1.37, -0.89, 14.54], [-6.82, 1.49, 14.54], [-3.79, -2.33, 14.54], [-5.73, 0.56, 14.54], [-7.89, 2.44, 14.54], [-2.91, -1.1, 15.44], [-5.62, 4.02, 15.45], [-5.0, 1.02, 15.9], [-8.55, 1.92, 15.92], [-5.61, 5.76, 15.97], [-2.9, -2.82, 15.98], [-8.55, 0.19, 16.43], [-5.01, 2.73, 16.44], [-4.21, 7.66, 17.34], [-7.55, 1.42, 17.34], [-4.3, -4.73, 17.34], [-4.72, -2.35, 17.34], [-5.9, 1.51, 17.34], [-3.63, -3.28, 17.34], [-4.95, 6.27, 17.34], [-5.01, 2.73, 18.24], [-8.55, 0.19, 18.25], [-2.9, -2.82, 18.7], [-5.61, 5.76, 18.71], [-8.55, 1.92, 18.76], [-5.0, 1.02, 18.77], [-5.62, 4.02, 19.23], [-2.91, -1.1, 19.23], [-2.94, -3.82, 20.13], [-4.6, 5.26, 20.15], [-1.37, -0.91, 20.13], [-6.82, 1.47, 20.09], [-3.8, -2.35, 20.15], [-5.74, 0.54, 20.1], [-7.87, 2.44, 20.11], [-2.92, -1.1, 21.06], [-5.61, 4.06, 21.01], [-5.02, 1.04, 21.43], [-8.59, 1.89, 21.41], [-5.59, 5.78, 21.57], [-2.9, -2.83, 21.58], [-8.6, 0.16, 22.0], [-5.04, 2.76, 21.95], [-0.03, -0.01, 22.83], [-7.6, 1.34, 22.75], [-4.33, -4.86, 22.87], [-4.77, -2.67, 23.38], [-5.95, 1.42, 22.9], [-3.52, -3.44, 22.96], [-4.91, 6.24, 23.02], [-5.21, 2.66, 23.64], [-6.41, 4.05, 23.77], [-5.49, 5.45, 24.17], [-5.03, 3.98, 24.79], [-3.08, -0.38, 42.94], [-2.15, 2.49, 42.88], [-4.24, 6.34, 39.78], [-3.09, -0.38, 39.79], [-3.08, -0.38, 36.61], [-4.25, 6.33, 36.61], [-4.25, 6.33, 33.45], [-3.08, -0.38, 33.45], [-3.17, -0.33, 30.25], [-4.38, 6.29, 30.2], [-4.28, 6.81, 26.86], [-3.34, -0.19, 27.31], [-5.19, 3.45, 42.94], [-4.25, 6.32, 42.88], [-2.13, 2.5, 39.78], [-5.2, 3.46, 39.79], [-5.19, 3.45, 36.61], [-2.14, 2.5, 36.61], [-2.14, 2.5, 33.45], [-5.19, 3.45, 33.45], [-5.14, 3.37, 30.16], [-2.17, 2.53, 30.43], [-2.22, 2.43, 26.42], [-4.87, 3.74, 25.96], [-7.07, -2.3, 42.94], [-6.13, 0.57, 42.88], [-4.01, -3.24, 39.78], [-7.08, -2.29, 39.79], [-7.07, -2.3, 36.61], [-4.03, -3.25, 36.61], [-4.03, -3.25, 33.45], [-7.07, -2.3, 33.45], [-7.06, -2.26, 30.14], [-3.95, -3.28, 30.24], [-3.94, -3.2, 26.9], [-7.68, -2.34, 27.32], [-4.97, -6.13, 42.94], [-4.03, -3.26, 42.88], [-6.12, 0.59, 39.78], [-4.98, -6.13, 39.79], [-4.97, -6.13, 36.61], [-6.13, 0.58, 36.61], [-6.13, 0.58, 33.45], [-4.97, -6.13, 33.45], [-4.98, -6.16, 30.24], [-6.18, 0.62, 30.5], [-6.25, 0.32, 26.13], [-8.71, 1.6, 27.34]], "relaxed_positions_A": [[-3.11, 0.16, 7.46], [-3.4, 1.67, 7.71], [-9.61, 0.52, 8.09], [-7.97, -1.32, 8.2], [-8.01, -3.77, 9.01], [-5.48, -2.45, 9.12], [-6.44, -1.01, 9.0], [-2.0, 1.21, 8.55], [-2.99, 5.29, 9.0], [-0.73, 0.47, 8.94], [-2.81, 2.49, 8.85], [-7.95, -1.13, 9.95], [-6.48, -3.64, 9.88], [-5.86, -6.65, 10.3], [-3.48, 1.95, 10.29], [-6.48, -1.93, 10.47], [-7.95, -2.82, 10.46], [-3.51, 0.2, 10.84], [-5.86, -4.94, 10.82], [-5.05, 0.01, 11.75], [-2.5, 1.42, 11.73], [-3.47, 2.93, 11.74], [-3.88, 5.31, 11.79], [-0.86, 1.49, 11.73], [-2.81, 4.37, 11.79], [-5.76, -1.38, 11.78], [-5.84, -4.93, 12.65], [-3.51, 0.19, 12.66], [-7.94, -2.82, 13.11], [-6.44, -1.91, 13.12], [-3.51, 1.92, 13.17], [-5.83, -6.65, 13.18], [-6.45, -3.64, 13.63], [-7.95, -1.1, 13.64], [-2.11, 3.83, 14.54], [-5.44, -2.41, 14.54], [-6.41, -0.89, 14.54], [-1.78, 1.49, 14.54], [-2.96, 5.34, 14.54], [-0.69, 0.56, 14.54], [-2.85, 2.44, 14.54], [-7.95, -1.1, 15.44], [-6.45, -3.64, 15.45], [-5.83, -6.65, 15.9], [-3.51, 1.92, 15.92], [-6.44, -1.91, 15.97], [-7.94, -2.82, 15.98], [-3.51, 0.19, 16.43], [-5.84, -4.93, 16.44], [-5.04, -0.0, 17.34], [-2.51, 1.42, 17.34], [-3.47, 2.94, 17.34], [-3.89, 5.32, 17.34], [-0.86, 1.51, 17.34], [-2.8, 4.39, 17.34], [-5.78, -1.4, 17.34], [-5.84, -4.93, 18.24], [-3.51, 0.19, 18.25], [-7.94, -2.82, 18.7], [-6.44, -1.91, 18.71], [-3.51, 1.92, 18.76], [-5.83, -6.65, 18.77], [-6.45, -3.64, 19.23], [-7.95, -1.1, 19.23], [-2.1, 3.85, 20.14], [-5.43, -2.41, 20.15], [-6.41, -0.9, 20.14], [-1.81, 1.47, 20.11], [-2.96, 5.34, 20.16], [-0.72, 0.54, 20.09], [-2.84, 2.46, 20.12], [-7.94, -1.12, 21.06], [-6.44, -3.63, 21.04], [-5.85, -6.69, 21.42], [-3.55, 1.94, 21.44], [-6.39, -1.89, 21.6], [-7.94, -2.82, 21.6], [-3.55, 0.21, 21.98], [-5.83, -4.98, 21.91], [-5.05, 0.07, 22.86], [-2.56, 1.38, 22.8], [-3.53, 2.85, 22.93], [-3.82, 5.18, 23.59], [-0.91, 1.4, 22.9], [-2.71, 4.31, 23.03], [-5.68, -1.35, 23.04], [-5.92, -5.14, 23.65], [-7.32, -3.51, 23.83], [-6.26, -2.22, 24.16], [-5.88, -3.68, 24.47], [-8.15, 0.16, 7.46], [-8.44, 1.67, 7.71], [-4.57, 0.52, 8.09], [-2.93, -1.32, 8.2], [-2.97, -3.77, 9.01], [-4.65, 5.21, 9.12], [-1.4, -1.01, 9.0], [-7.04, 1.21, 8.55], [-3.82, -2.38, 9.0], [-5.77, 0.47, 8.94], [-7.85, 2.49, 8.85], [-2.91, -1.13, 9.95], [-5.65, 4.03, 9.88], [-5.03, 1.01, 10.3], [-8.52, 1.95, 10.29], [-5.65, 5.74, 10.47], [-2.91, -2.82, 10.46], [-8.55, 0.2, 10.84], [-5.03, 2.73, 10.82], [-5.88, -7.65, 11.75], [-7.54, 1.42, 11.73], [-4.3, -4.74, 11.74], [-4.71, -2.36, 11.79], [-5.9, 1.49, 11.73], [-3.64, -3.3, 11.79], [-4.93, 6.28, 11.78], [-5.01, 2.73, 12.65], [-8.55, 0.19, 12.66], [-2.9, -2.82, 13.11], [-5.61, 5.76, 13.12], [-8.55, 1.92, 13.17], [-5.0, 1.02, 13.18], [-5.62, 4.02, 13.63], [-2.91, -1.1, 13.64], [-7.15, 3.83, 14.54], [-4.61, 5.25, 14.54], [-1.37, -0.89, 14.54], [-6.82, 1.49, 14.54], [-3.79, -2.33, 14.54], [-5.73, 0.56, 14.54], [-7.89, 2.44, 14.54], [-2.91, -1.1, 15.44], [-5.62, 4.02, 15.45], [-5.0, 1.02, 15.9], [-8.55, 1.92, 15.92], [-5.61, 5.76, 15.97], [-2.9, -2.82, 15.98], [-8.55, 0.19, 16.43], [-5.01, 2.73, 16.44], [-4.21, 7.66, 17.34], [-7.55, 1.42, 17.34], [-4.3, -4.73, 17.34], [-4.72, -2.35, 17.34], [-5.9, 1.51, 17.34], [-3.63, -3.28, 17.34], [-4.95, 6.27, 17.34], [-5.01, 2.73, 18.24], [-8.55, 0.19, 18.25], [-2.9, -2.82, 18.7], [-5.61, 5.76, 18.71], [-8.55, 1.92, 18.76], [-5.0, 1.02, 18.77], [-5.62, 4.02, 19.23], [-2.91, -1.1, 19.23], [-2.94, -3.82, 20.14], [-4.61, 5.26, 20.15], [-1.38, -0.9, 20.13], [-6.84, 1.48, 20.1], [-3.79, -2.32, 20.15], [-5.76, 0.55, 20.09], [-7.88, 2.45, 20.12], [-2.92, -1.09, 21.05], [-5.62, 4.05, 21.04], [-5.02, 1.03, 21.41], [-8.59, 1.89, 21.43], [-5.6, 5.78, 21.58], [-2.92, -2.81, 21.6], [-8.58, 0.17, 22.0], [-5.01, 2.74, 21.95], [-0.02, -0.05, 22.86], [-7.58, 1.37, 22.78], [-4.34, -4.83, 22.9], [-4.8, -2.62, 23.47], [-5.94, 1.46, 22.85], [-3.58, -3.36, 22.96], [-4.91, 6.18, 23.01], [-5.08, 2.56, 23.69], [-6.73, 4.18, 24.08], [-5.35, 5.23, 24.12], [-5.52, 3.71, 24.97], [-3.22, -0.29, 42.88], [-2.28, 2.59, 42.82], [-4.37, 6.43, 39.72], [-3.22, -0.28, 39.74], [-3.22, -0.28, 36.55], [-4.38, 6.42, 36.55], [-4.38, 6.42, 33.39], [-3.22, -0.28, 33.39], [-3.29, -0.23, 30.24], [-4.46, 6.4, 30.19], [-4.44, 6.64, 27.05], [-3.39, -0.16, 27.2], [-5.32, 3.55, 42.88], [-4.38, 6.42, 42.82], [-2.26, 2.6, 39.72], [-5.33, 3.55, 39.74], [-5.32, 3.55, 36.55], [-2.27, 2.59, 36.55], [-2.27, 2.59, 33.39], [-5.32, 3.55, 33.39], [-5.29, 3.53, 30.34], [-2.31, 2.64, 30.15], [-2.2, 2.57, 26.82], [-5.05, 3.56, 26.08], [-7.2, -2.2, 42.88], [-6.27, 0.67, 42.82], [-4.15, -3.15, 39.72], [-7.21, -2.2, 39.74], [-7.2, -2.2, 36.55], [-4.16, -3.16, 36.55], [-4.16, -3.16, 33.39], [-7.2, -2.2, 33.39], [-7.2, -2.15, 30.28], [-4.09, -3.17, 30.32], [-4.32, -3.02, 27.31], [-7.41, -2.06, 27.35], [-5.1, -6.04, 42.88], [-4.16, -3.16, 42.82], [-6.25, 0.68, 39.72], [-5.11, -6.03, 39.74], [-5.1, -6.03, 36.55], [-6.26, 0.68, 36.55], [-6.26, 0.68, 33.39], [-5.1, -6.03, 33.39], [-5.11, -6.05, 30.25], [-6.3, 0.75, 30.2], [-6.51, 0.65, 26.34], [-9.35, 1.72, 27.23]], "largest_force_eV_per_A": 0.06}, "notes_on_the_results": {"warnings": ["Alone, the slab of B₄C has states deep in its gap, as a face that isn't fully reconstructed does. Its bare levels, the dipole and the work may therefore be far from a real surface's, and so may the line-up where the crystals hardly bond.", "The comparison with measurements ranked the pairs of endings by their works of separation less the learned potential's costs of cutting their faces, and wasn't repeated with this ranking."], "why_null": "Values of other_endings that aren't known to be sound are left out."}, "run_times": ["structure search with the learned potential PET-MAD and D3 (228 atoms): 1,147 s on 16 vCPUs (AMD EPYC).", "r²SCAN+rVV10 potentials and edges of a bulk crystal in our DFT code, 2 runs (2 to 15 atoms): 3 to 5 s each on 16 vCPUs (AMD EPYC).", "HSE06 band edges of a bulk crystal in our DFT code, 2 runs (2 to 15 atoms): 4 to 6 s each on 16 vCPUs (AMD EPYC).", "r²SCAN+rVV10 relaxation of a slab in our DFT code, 5 runs (48 to 228 atoms): 36 to 1,691 s each on 16 vCPUs (Intel Xeon).", "r²SCAN+rVV10 single point of a slab in our DFT code, 5 runs (48 to 228 atoms): 39 to 437 s each on 16 vCPUs (Intel Xeon).", "r²SCAN+rVV10 single points of two or three slabs that differ in their far faces, for the ranking, in our DFT code (90 atoms): 54 s on 16 vCPUs (Intel Xeon).", "HSE06 band edges of B₄C, at listed points and over the zone, in our DFT code (15 atoms): 14 s on 16 vCPUs (AMD EPYC).", "HSE06 band edges of CsH, at listed points and over the zone, in our DFT code (2 atoms): 8 s on 16 vCPUs (AMD EPYC)."]}